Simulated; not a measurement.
{"property": "how strain changes a point defect's energies", "host": "In0.5Ga0.5As ordered in (001) planes", "formula": "InGaAs2", "defect": "an interstitial As", "symbol": "As_i", "method": "Plane-wave PAW DFT, in a supercell of 256 sites with one k-point away from Γ, Gaussian smearing of 0.01 eV and no symmetry, at 0 K and without vibrations, dispersion or spin–orbit coupling. Each charge starts from its own lowest site, structure and spin, which a search of many sites, rebonded shapes and random moves had found in r²SCAN and HSE06, without strain. Other low shapes or spins were tried again here, and any that came lower was taken. HSE06 relaxed the atoms to 0.005 eV/Å without strain, and to 0.01 at each strain of the series. DD-r²SCAN and r²SCAN each moved the atoms again, without strain. Each method has its own lattice and elastic constants, and its cutoff's middle is 390 eV in HSE06, 450 eV in DD-r²SCAN and 450 eV in r²SCAN. DD-r²SCAN is a dielectric-dependent global hybrid on r²SCAN, whose 8.0% of exact exchange is the inverse of r²SCAN's optical permittivity. Each relaxed cell was searched for lower electronic states. A strained one starts from the unstrained structure and magnetic order, so another form may come lower under strain. Dipoles come from the stress less the perfect supercell's, averaged over the defect's own symmetry. Charged formation energies have Kumagai and Oba's correction, with r²SCAN's static permittivity and its slope in the strain. Their dipoles take the band edge's own slope, in place of the program's estimated offset.", "known_error": "Against measurements, and as a share of their mean size, HSE06 missed the volumes of 12 dopants in Si, Ge, GaAs and diamond by 20% on average, the pressure shifts of 16 levels in Si, Ge, GaAs and InP by 19%, and the traceless dipoles of 6 defects in Si and diamond by 26%, with every clear sign right. Most of those levels' shifts are largely the band's own. No other host was checked, and so no oxide or nitride.", "definitions": "Strain and stress are positive in tension. The conventional cell's a lies along x and its b in the plane of x and y, and tensors are listed as xx, yy, zz, yz, xz and xy. The elastic dipole is minus the formation energy's slope in the strain, with the atoms' chemical potentials fixed. The relaxation volume is that energy's slope in the pressure, where 1 Å³ is 6.24 meV/GPa. It's the crystal's change of volume at a fixed number of sites. An atom's listed neighbours are only its nearest, and may leave out bonds that are over about a tenth longer. This ordered cell's [1 0 0] is zinc blende's [1 1 0]. A charged defect's values depend on where its electrons go, and have the Fermi level tied to the valence band's top unless they name the conduction band. Where a strain splits either edge, dipoles and slopes take its mean, while the series takes the highest valence state and the lowest conduction one. Under biaxial strain the crystal is a film on the named plane with a free face, and under uniaxial stress a bar along the named direction with free sides, both by linear elasticity. Slopes are for the printed orientation under each equivalent plane or direction. The series takes at each sign the one that lowers the energy most, as if the defect could turn. The values hold only for the printed form and its copies under the host's symmetry. Any form on an unlike site or along an unlike bond wasn't strained, though it can lie close in energy and have slopes of the other sign.", "notes": [], "host_crystal": {"space_group": "P-4m2", "a_b_c_Å": {"HSE06": [4.16, 4.16, 5.926], "DD-r²SCAN": [4.144, 4.144, 5.91], "r²SCAN": [4.153, 4.153, 5.922]}, "volume_per_atom_Å3": {"HSE06": 25.64, "DD-r²SCAN": 25.38, "r²SCAN": 25.54}, "bulk_modulus_GPa": {"HSE06": 64, "DD-r²SCAN": 66, "r²SCAN": 64}, "elastic_constants_in_HSE06_GPa": {"C11": 119, "C12": 24, "C13": 47, "C33": 100, "C44": 47, "C66": 25}, "band_gap_eV": {"HSE06": 0.61, "DD-r²SCAN": 0.67, "r²SCAN": 0.3}, "gap_under_pressure_meV_per_GPa": {"HSE06": 103.9, "DD-r²SCAN": 99.5, "r²SCAN": 96.0}, "dipole_to_add_per_unit_charge_for_the_conduction_band_in_HSE06_eV": [5.9, 5.9, 8.3, 0.0, 0.0, 0.0]}, "states": [{"charge": 1, "net_spin_μB": 0, "structure_in_HSE06": {"point_group_within_0.04_Å": "1", "in_words": "One Ga has 3 As at 2.34 to 2.39 Å, and lies 1.03 Å from a site of Ga, which in the perfect crystal has 4 neighbours at a mean 2.49 Å. One As lies between the sites, with 1 Ga at 2.34 Å and 2 As at 2.44 Å. The host's other largest moves are As by 0.56 Å, As by 0.46 Å, As by 0.36 Å and As by 0.35 Å.", "nearest_atoms_Å": ["Ga 0.60 0.95 0.32", "As -0.60 -0.95 -0.32", "As -0.06 2.65 1.84", "As 2.42 0.47 -1.16", "As -2.65 0.09 -1.13", "As -0.34 -2.12 1.81"]}, "Bader_charges_and_volumes_in_HSE06": "Ga +0.72 e and 19.2 Å³; As -0.25 e and 24.8 Å³; the perfect host's As -0.83 e and 31.3 Å³; the perfect host's Ga +0.83 e and 17.1 Å³; the perfect host's In +0.84 e and 22.9 Å³", "elastic_dipole_eV": {"HSE06": [17.0, 13.9, 6.3, 0.8, 0.3, 4.8], "DD-r²SCAN": [17.6, 14.5, 6.6, 0.9, 0.4, 4.8], "r²SCAN": [17.3, 14.2, 6.6, 0.9, 0.5, 4.6]}, "relaxation_volume_Å3": {"HSE06": 31.4, "DD-r²SCAN": 31.7, "r²SCAN": 32.2}, "relaxation_volume_with_the_Fermi_level_at_the_conduction_band_Å3": {"HSE06": 48.1, "DD-r²SCAN": 47.6, "r²SCAN": 47.6}, "slopes_of_the_formation_energy": {"meV_per_%_of_biaxial_strain": {"(0 0 1)": {"HSE06": -250, "DD-r²SCAN": -258, "r²SCAN": -251}}, "meV_per_%_of_strain_under_uniaxial_stress": {"[1 0 0]": {"HSE06": -138, "DD-r²SCAN": -142, "r²SCAN": -139}, "[0 1 0]": {"HSE06": -107, "DD-r²SCAN": -111, "r²SCAN": -108}}}}], "agreement_of_the_methods": "Each of the defect's volumes and slopes has 3 methods. Of the 5 that aren't close to zero, they agree on every sign, and their range is a median 3% of the largest size.", "series_in_HSE06": {"hydrostatic_pressure": {"volume_change_%": [-1.5, 0.0, 1.5], "pressure_GPa": [1.0, 0.0, -0.92], "band_gap_eV": [0.708, 0.608, 0.509], "charge_+1": {"change_in_formation_energy_meV": [191, 0, -185], "the_same_at_the_conduction_band_meV": [291, 0, -284], "mean_distance_from_As_to_its_1_nearest_Ga_Å": [2.339, 2.344, 2.349]}}, "biaxial_strain_on_(0 0 1)": {"strain_%": [-2.0, -1.0, 0.0, 1.0, 2.0], "stress_GPa": [-2.12, -1.02, 0.0, 0.96, 1.85], "volume_change_per_unit_strain": 1.05, "band_gap_eV": [0.675, 0.645, 0.608, 0.566, 0.484], "rise_of_the_valence_top_beyond_its_mean_slope_meV": [7, 2, 0, 1, 41], "what_spin–orbit_coupling_would_add_to_that_rise_meV": [1, 0, 0, 0, -10], "charge_+1": {"change_in_formation_energy_meV": [509, 252, 0, -247, -452], "the_same_at_the_conduction_band_meV": [576, 289, 0, -289, -576], "mean_distance_from_As_to_its_1_nearest_Ga_Å": [2.335, 2.339, 2.344, 2.349, 2.354]}}, "uniaxial_stress_along_[1 0 0]_unless_another_is_named": {"strain_%": [-1.0, 0.0, 1.0], "stress_GPa": [-0.99, 0.0, 0.95], "volume_change_per_unit_strain": 0.52, "band_gap_eV": [0.587, 0.608, 0.552], "rise_of_the_valence_top_beyond_its_mean_slope_meV": [39, 0, 36], "what_spin–orbit_coupling_would_add_to_that_rise_meV": [-29, 0, -25], "charge_+1": {"direction": ["[0 1 0]", null, "[1 0 0]"], "change_in_formation_energy_meV": [144, 0, -103], "the_same_at_the_conduction_band_meV": [123, 0, -159], "mean_distance_from_As_to_its_1_nearest_Ga_Å": [2.341, 2.344, 2.345]}}}, "run_times": ["r²SCAN relaxation and search for lower states of the perfect supercell, in the DFT code (256 atoms): 312 s on 32 vCPUs (AMD EPYC).", "r²SCAN relaxation, in the DFT code, 2 runs (257 atoms): 514 to 646 s each on 16 vCPUs (AMD EPYC).", "HSE06 relaxation and search for lower states of the perfect supercell, in the DFT code (256 atoms): 104 s on one H200.", "HSE06 relaxation and search for lower states, in the DFT code (257 atoms): 117 s on one H200.", "HSE06 relaxations and searches for lower states under strain of the perfect supercell, in the DFT code, 4 runs (256 atoms): 194 to 353 s each on one H200.", "HSE06 relaxations and searches for lower states under strain, in the DFT code (257 atoms): 831 s on one H200.", "DD-r²SCAN relaxation and search for lower states of the perfect supercell, in the DFT code (256 atoms): 133 s on one H200.", "DD-r²SCAN relaxation and search for lower states, in the DFT code (257 atoms): 160 s on one H200.", "r²SCAN relaxation and search for lower states, in the DFT code (257 atoms): 490 s on 32 vCPUs (AMD EPYC)."]}